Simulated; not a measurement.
{"material": "Pm-3m TlCl(110) on Ia-3 Y₂O₃(110)", "family": "junctions of semiconductors and insulators", "design": {"substrate": "Y2O3", "film": "TlCl", "fit": 1}, "method": "One abrupt interface between two stoichiometric slabs in vacuum, at 0 K, with the film strained to the substrate. Indices are on the axes of each space group's standard setting. Each crystal was relaxed beforehand in r²SCAN+rVV10 in VASP. The learned potential PET-MAD ranked its faces and endings, and with D3 chose the arrangement, and but for magnetic metals and some other magnets set the film's thinning and inner displacements and each slab's far face, which DFT holds as they are. r²SCAN+rVV10 in our DFT code (PAW, 480 eV, dipole correction) relaxed up to 6 Å on each side of the interface, and the same atoms of each slab alone, for up to three pairs of endings. The values are those of the pair with the highest work of separation less the cost of its two cuts, which is the potential's less what the bare slabs gain in DFT. Band edges are those of the unstrained bulk crystals in HSE06, plus any spin–orbit shift, lined up by the atoms' potentials in each slab's middle, and followed to the interface along any field there. The spin–orbit shifts of TlCl are HSE06's own, on that build. They're how far the whole zone's edges move, against the mean potential, when the coupling is turned on. The spin–orbit shifts of Y₂O₃ are from r²SCAN in VASP.", "check_against_measurements": {"summary": "The valence offsets were compared with published measurements on 103 pairs, whatever face was measured, and the conduction offsets on 40, many of them derived from measured gaps. They were 0.91 and 0.93 eV off (root mean square). Half of the valence offsets were within 0.38 eV, but 19 missed by over 1 eV, and the worst by 3.9 eV. Sorted afterwards, those with a face that is said to be made neutral by a partly filled plane, or with a warning of a field, did no better than predicting no change, and those with a gap of over 6 eV were about 1.2 eV off. The work and the dipole are unchecked. About a fifth of the library was added after this comparison: most of its magnets, ordered alloys and semimetals, every crystal of over 24 atoms, and those with Pr, Nd or a noble gas.", "properties": {"valence offset": {"bar": "missed, with a mean error in a change of 0.92 eV, against a bar of 0.35 and 1.76 for predicting no change", "least_change_taken_as_resolved": "0.95 eV"}, "conduction offset": {"bar": "missed, with a mean error in a change of 0.70 eV, against a bar of 0.35 and 1.42 for predicting no change", "least_change_taken_as_resolved": "0.95 eV"}}}, "warnings": ["Only those faces of Y₂O₃ that have small cells were tried, so it may have one of lower energy.", "Nothing tests how far the two crystals would react in time, or whether this interface could be grown. Other faces, endings or oxygen contents can give very different values."], "caution": "Some of these results are doubtful; see the notes after them.", "substrate": {"formula": "Y2O3", "space_group": "Ia-3", "lattice_lengths_A": [10.585, 10.585, 10.585], "face": "(110)", "cells_in_the_ending": 1, "outer_planes_before_relaxing": "Y₃O₃, YO₃ at 0.4 Å, YO₃ at 1.9 Å, Y₃O₂ at 2.2 Å", "on_the_relaxed_bare_face": "each element's outermost atom lies at a depth of 0.0 Å for O and 0.1 Å for Y", "hse06_gap_eV": 5.68, "r2scan_rvv10_gap_without_spin_orbit_coupling_eV": 4.61, "spin_orbit_coupling_included": true, "bare_ionisation_energy_eV": 5.92, "bare_electron_affinity_eV": 0.24}, "film": {"formula": "TlCl", "space_group": "Pm-3m", "lattice_lengths_A": [3.796, 3.796, 3.796], "face": "(110)", "cells_in_the_ending": 1, "outer_planes_before_relaxing": "TlCl, TlCl at 2.7 Å", "on_the_relaxed_bare_face": "each element's outermost atom lies at a depth of 0.0 Å for Tl and 0.0 Å for Cl", "note": "The lattice lengths are the unstrained crystal's, and the bare levels the strained film's.", "hse06_gap_eV": 2.22, "r2scan_rvv10_gap_without_spin_orbit_coupling_eV": 2.37, "spin_orbit_coupling_included": true, "bare_ionisation_energy_eV": 6.01, "bare_electron_affinity_eV": 3.79}, "fit": "4 cells of TlCl(110) on 1 of Y₂O₃(110), with [1-1-2] along [1-1-1], in 79.2 Å² and 156 atoms; the film is strained by −1.4% and −1.4% in the plane and +1.4% along its normal", "values": {"valence_offset_eV": 1.33, "conduction_offset_eV": -2.13, "work_of_separation_J_per_m2": 1.11, "shortest_distance_across_A": 2.56, "interface_dipole_eV": 1.42, "alignment": "straddling (type I), with the lower conduction edge in TlCl and the higher valence edge in TlCl"}, "standard_errors": {"work_of_separation_J_per_m2": 0.01, "valence_offset_eV": 0.03, "conduction_offset_eV": 0.03, "interface_dipole_eV": 0.12, "shortest_distance_across_A": 0.07}, "definitions": {"valence_offset_eV": "The film's valence edge less the substrate's.", "conduction_offset_eV": "The film's conduction edge less the substrate's.", "work_of_separation_J_per_m2": "The energy to part the interface into two relaxed slabs, with the film still strained.", "shortest_distance_across_A": "The shortest distance between an atom of the substrate and one of the film.", "interface_dipole_eV": "How far joining raises the film's levels against the substrate's, from where a common vacuum level puts them.", "standard_errors": "Rough allowances for tied endings, a field in a slab, charge in r²SCAN's bands or a semimetal's gap on the k-mesh. They aren't statistical, and leave out the method's own error."}, "search": ["the learned potential PET-MAD, with D3's dispersion, relaxed 32 placings of 2 pairs of endings, and has a work of separation of 1.15 J/m² for this one", "Y₂O₃ ends, before relaxing and in one cell of its face, in Y₃O₃, YO₃ at 0.4 Å, YO₃ at 1.9 Å, Y₃O₂ at 2.2 Å", "TlCl ends, before relaxing and in one cell of its face, in TlCl, TlCl at 2.7 Å"], "other_endings": ["in the same DFT with Y₂O₃ ending in YO₃, Y₃O₂ at 0.4 Å, O at 0.6 Å, Y₃O₃ at 2.1 Å, which ranks 0.03 J/m² behind: valence offset +1.27 eV, conduction offset −2.19 eV, dipole +1.19 eV and work of separation 1.08 J/m², with a bare ionisation energy of 6.10 eV for Y₂O₃ and Tl–O nearest across (its joined cell's furthest atom, of Tl, moved 0.63 Å)", "another pair of endings ties with the first, in this ranking or in the potential's alone, so its values could have come first"], "bonding": "shortest distance across 2.56 Å (Tl–O, the film's atom first); contacts within 1.17 times their covalent radii and 0.7 Å of both atoms' shortest: Cl–Y 5.0 per nm² at 2.66–2.80 Å", "structure": {"cell_A": [[9.167, 0.0, 0.0], [-3.056, 8.643, 0.0], [0.0, 0.0, 50.4]], "symbols": "O Y O O Y Y O O Y O Y O O O Y Y O O O Y O Y O O Y Y O O Y O Y O O O Y Y O O O Y O Y O O Y Y O O Y O Y O O O Y Y O O O Y O Y O O Y Y O O Y O Y O O O Y Y O O O Y O Y O O Y Y O O Y O Y O O O Y Y O O O Y Tl Cl Tl Cl Tl Cl Tl Cl Tl Cl Tl Cl Tl Cl Tl Cl Tl Cl Tl Cl Tl Cl Tl Cl Tl Cl Tl Cl Tl Cl Tl Cl Tl Cl Tl Cl Tl Cl Tl Cl Tl Cl Tl Cl Tl Cl Tl Cl Tl Cl Tl Cl Tl Cl Tl Cl", "substrate_atoms": 100, "positions_from_the_learned_potential_A": [[0.86, 4.26, 7.15], [4.31, 0.22, 7.33], [3.83, 2.34, 7.21], [6.65, 5.92, 7.36], [1.54, 2.23, 7.51], [4.61, 6.53, 7.54], [2.45, 6.98, 7.41], [-0.66, 1.96, 7.72], [-1.24, 4.17, 7.69], [2.27, 0.02, 7.75], [1.72, 5.35, 8.86], [5.25, 7.83, 9.09], [5.25, 0.82, 9.15], [4.04, 5.23, 9.13], [4.41, 3.0, 9.24], [-1.72, 7.27, 9.16], [6.6, 3.38, 9.39], [2.09, 3.11, 9.43], [-0.47, 5.4, 9.39], [7.48, 1.26, 9.49], [-0.73, 8.54, 10.8], [4.38, 6.63, 10.92], [2.06, 6.44, 10.88], [-0.46, 2.31, 11.07], [-1.51, 4.33, 11.14], [4.58, 0.0, 11.15], [6.59, 6.34, 11.2], [4.05, 2.21, 11.37], [1.74, 2.03, 11.37], [6.85, 0.08, 11.46], [-1.33, 7.42, 12.76], [6.58, 3.24, 12.84], [4.05, 5.59, 12.85], [-0.47, 5.26, 12.92], [1.73, 5.68, 13.0], [7.84, 1.36, 13.0], [2.06, 3.47, 13.09], [0.86, 7.84, 13.16], [0.86, 0.81, 13.17], [4.38, 3.38, 13.25], [3.92, 8.64, 14.56], [7.44, 4.46, 14.63], [-2.33, 6.71, 14.64], [3.78, 1.84, 14.79], [4.58, 6.48, 14.88], [1.53, 2.16, 14.88], [-0.73, 2.48, 14.96], [2.33, 6.25, 15.11], [1.73, 8.5, 15.12], [5.25, 4.33, 15.2], [7.84, 0.94, 16.5], [2.19, 3.52, 16.58], [-0.86, 5.12, 16.59], [0.99, 0.85, 16.66], [-1.73, 7.28, 16.75], [4.38, 2.96, 16.75], [0.47, 7.7, 16.83], [5.12, 7.38, 16.9], [5.64, 1.08, 16.91], [1.33, 5.54, 16.99], [5.38, 4.23, 18.3], [1.33, 2.3, 18.38], [8.17, 2.12, 18.38], [2.58, 6.62, 18.54], [4.58, 0.0, 18.62], [-1.53, 4.32, 18.62], [3.53, 2.02, 18.7], [-2.06, 6.52, 18.86], [4.78, 6.34, 18.86], [0.73, 4.41, 18.94], [4.78, 3.11, 20.25], [0.47, 7.56, 20.33], [1.0, 1.25, 20.33], [5.64, 0.93, 20.42], [7.84, 1.36, 20.47], [1.73, 5.68, 20.5], [5.11, 7.79, 20.56], [6.98, 3.53, 20.65], [3.91, 5.13, 20.65], [-1.74, 7.7, 20.69], [0.89, 4.29, 22.07], [4.4, 0.12, 22.14], [3.78, 2.38, 22.11], [6.82, 6.18, 22.26], [1.53, 2.16, 22.38], [4.55, 6.48, 22.42], [2.31, 6.78, 22.47], [8.44, 1.91, 22.58], [-1.34, 4.19, 22.64], [-0.85, 8.64, 22.71], [1.72, 5.18, 23.99], [5.3, 7.86, 24.05], [5.25, 0.82, 24.07], [4.0, 5.12, 24.06], [4.39, 2.97, 24.19], [-1.72, 7.3, 24.1], [6.62, 3.31, 24.24], [2.08, 2.98, 24.39], [-0.46, 5.54, 24.29], [7.32, 1.16, 24.31], [1.6, 2.24, 43.25], [1.6, 5.48, 43.19], [3.14, 4.4, 40.54], [0.08, 3.32, 40.6], [1.61, 2.24, 37.78], [1.61, 5.48, 37.78], [3.14, 4.4, 35.06], [0.08, 3.32, 35.06], [1.61, 2.24, 32.34], [1.61, 5.48, 32.34], [3.16, 4.44, 29.63], [0.07, 3.35, 29.66], [1.57, 2.39, 26.83], [1.71, 5.56, 26.76], [4.66, 0.08, 43.25], [4.66, 3.31, 43.19], [6.19, 2.24, 40.54], [3.13, 1.16, 40.6], [4.66, 0.08, 37.78], [4.66, 3.32, 37.78], [6.19, 2.24, 35.06], [3.14, 1.16, 35.06], [4.66, 0.08, 32.34], [4.66, 3.32, 32.34], [6.24, 2.32, 29.68], [3.15, 1.14, 29.63], [4.68, 0.04, 27.06], [4.59, 3.19, 26.95], [-1.46, 4.4, 43.25], [-1.46, 7.64, 43.19], [0.08, 6.56, 40.54], [6.19, 5.48, 40.6], [-1.45, 4.4, 37.78], [-1.45, 7.64, 37.78], [0.08, 6.56, 35.06], [6.19, 5.48, 35.06], [-1.45, 4.4, 32.34], [-1.45, 7.64, 32.34], [0.0, 6.47, 29.63], [6.18, 5.5, 29.59], [-1.48, 4.42, 26.42], [-1.42, 7.8, 26.74], [4.66, 6.56, 43.25], [7.71, 1.15, 43.19], [0.08, 0.08, 40.54], [3.13, 7.64, 40.6], [4.66, 6.56, 37.78], [7.72, 1.16, 37.78], [0.08, 0.08, 35.06], [3.14, 7.64, 35.06], [4.66, 6.56, 32.34], [7.72, 1.16, 32.34], [0.06, 0.03, 29.6], [3.13, 7.64, 29.61], [4.64, 6.32, 26.27], [7.72, 1.17, 26.94]], "relaxed_positions_A": [[0.86, 4.26, 7.15], [4.31, 0.22, 7.33], [3.83, 2.34, 7.21], [6.65, 5.92, 7.36], [1.54, 2.23, 7.51], [4.61, 6.53, 7.54], [2.45, 6.98, 7.41], [-0.66, 1.96, 7.72], [-1.24, 4.17, 7.69], [2.27, 0.02, 7.75], [1.72, 5.35, 8.86], [5.25, 7.83, 9.09], [5.25, 0.82, 9.15], [4.04, 5.23, 9.13], [4.41, 3.0, 9.24], [-1.72, 7.27, 9.16], [6.6, 3.38, 9.39], [2.09, 3.11, 9.43], [-0.47, 5.4, 9.39], [7.48, 1.26, 9.49], [-0.73, 8.54, 10.8], [4.38, 6.63, 10.92], [2.06, 6.44, 10.88], [-0.46, 2.31, 11.07], [-1.51, 4.33, 11.14], [4.58, 0.0, 11.15], [6.59, 6.34, 11.2], [4.05, 2.21, 11.37], [1.74, 2.03, 11.37], [6.85, 0.08, 11.46], [-1.33, 7.42, 12.76], [6.58, 3.24, 12.84], [4.05, 5.59, 12.85], [-0.47, 5.26, 12.92], [1.73, 5.68, 13.0], [7.84, 1.36, 13.0], [2.06, 3.47, 13.09], [0.86, 7.84, 13.16], [0.86, 0.81, 13.17], [4.38, 3.38, 13.25], [3.92, 8.64, 14.56], [7.44, 4.46, 14.63], [-2.33, 6.71, 14.64], [3.78, 1.84, 14.79], [4.58, 6.48, 14.88], [1.53, 2.16, 14.88], [-0.73, 2.48, 14.96], [2.33, 6.25, 15.11], [1.73, 8.5, 15.12], [5.25, 4.33, 15.2], [7.84, 0.94, 16.5], [2.19, 3.52, 16.58], [-0.86, 5.12, 16.59], [0.99, 0.85, 16.66], [-1.73, 7.28, 16.75], [4.38, 2.96, 16.75], [0.47, 7.7, 16.83], [5.12, 7.38, 16.9], [5.64, 1.08, 16.91], [1.33, 5.54, 16.99], [5.38, 4.23, 18.3], [1.33, 2.3, 18.38], [8.17, 2.12, 18.38], [2.58, 6.62, 18.54], [4.58, 0.0, 18.62], [-1.53, 4.32, 18.62], [3.53, 2.02, 18.7], [-2.06, 6.52, 18.86], [4.78, 6.34, 18.86], [0.73, 4.41, 18.94], [4.79, 3.1, 20.25], [0.47, 7.56, 20.33], [1.0, 1.25, 20.33], [5.64, 0.93, 20.42], [7.84, 1.36, 20.47], [1.73, 5.68, 20.49], [5.11, 7.79, 20.56], [6.98, 3.53, 20.65], [3.91, 5.13, 20.65], [-1.74, 7.7, 20.7], [0.9, 4.29, 22.07], [4.4, 0.12, 22.13], [3.78, 2.38, 22.11], [6.82, 6.18, 22.27], [1.54, 2.16, 22.37], [4.55, 6.48, 22.41], [2.31, 6.79, 22.46], [8.45, 1.91, 22.58], [-1.33, 4.19, 22.63], [-0.85, 8.64, 22.71], [1.72, 5.18, 23.98], [5.3, 7.85, 24.06], [5.26, 0.82, 24.06], [4.0, 5.11, 24.05], [4.39, 2.96, 24.19], [-1.73, 7.29, 24.09], [6.63, 3.31, 24.24], [2.08, 2.99, 24.38], [-0.46, 5.53, 24.28], [7.33, 1.16, 24.31], [1.6, 2.24, 43.23], [1.6, 5.48, 43.16], [3.13, 4.4, 40.51], [0.08, 3.33, 40.57], [1.61, 2.25, 37.76], [1.61, 5.49, 37.76], [3.13, 4.41, 35.03], [0.08, 3.33, 35.03], [1.61, 2.25, 32.31], [1.61, 5.49, 32.31], [3.16, 4.46, 29.63], [0.07, 3.35, 29.66], [1.57, 2.42, 26.82], [1.72, 5.58, 26.75], [4.65, 0.08, 43.23], [4.65, 3.32, 43.16], [6.19, 2.24, 40.51], [3.13, 1.16, 40.57], [4.66, 0.09, 37.76], [4.66, 3.33, 37.76], [6.19, 2.25, 35.03], [3.13, 1.17, 35.03], [4.66, 0.09, 32.31], [4.66, 3.33, 32.31], [6.24, 2.33, 29.68], [3.14, 1.14, 29.62], [4.68, 0.04, 27.07], [4.58, 3.17, 26.94], [-1.46, 4.4, 43.23], [-1.46, 7.64, 43.16], [0.08, 6.56, 40.51], [6.19, 5.49, 40.57], [-1.45, 4.41, 37.76], [-1.45, 7.65, 37.76], [0.08, 6.57, 35.03], [6.19, 5.49, 35.03], [-1.45, 4.41, 32.31], [-1.45, 7.65, 32.31], [0.0, 6.47, 29.62], [6.18, 5.5, 29.58], [-1.49, 4.41, 26.39], [-1.4, 7.82, 26.73], [4.65, 6.56, 43.23], [7.71, 1.16, 43.16], [0.08, 0.08, 40.51], [3.13, 7.65, 40.57], [4.66, 6.57, 37.76], [7.72, 1.17, 37.76], [0.08, 0.09, 35.03], [3.13, 7.65, 35.03], [4.66, 6.57, 32.31], [7.72, 1.17, 32.31], [0.07, 0.03, 29.58], [3.13, 7.64, 29.6], [4.65, 6.31, 26.23], [7.71, 1.16, 26.94]], "largest_force_eV_per_A": 0.023}, "notes_on_the_results": {"warnings": ["The comparison with measurements had no search of the whole zone, and took every spin–orbit shift from r²SCAN, so it doesn't test how the edges of TlCl are found here."]}, "run_times": ["structure search with the learned potential PET-MAD and D3 (156 atoms): 269 s on 16 vCPUs (Intel Xeon).", "r²SCAN+rVV10 potentials and edges of a bulk crystal in our DFT code, 2 runs (2 to 40 atoms): 4 to 9 s each on 16 vCPUs (AMD EPYC).", "HSE06 band edges of a bulk crystal in our DFT code (40 atoms): 12 s on 60 vCPUs (AMD EPYC).", "HSE06 band edges of a bulk crystal in our DFT code (2 atoms): 4 s on 16 vCPUs (AMD EPYC).", "r²SCAN+rVV10 relaxation of a slab in our DFT code, 5 runs (56 to 156 atoms): 50 to 301 s each on 16 vCPUs (AMD EPYC, Intel Xeon).", "r²SCAN+rVV10 single point of a slab in our DFT code, 2 runs (156 atoms): 146 to 312 s each on 60 vCPUs (Intel Xeon).", "r²SCAN+rVV10 single point of a slab in our DFT code, 3 runs (56 to 100 atoms): 88 to 206 s each on 16 vCPUs (AMD EPYC, Intel Xeon).", "HSE06 band edges of Y₂O₃, at listed points and over the zone, in our DFT code (40 atoms): 21 s on 16 vCPUs (AMD EPYC).", "HSE06 band edges of TlCl, at listed points and over the zone, in our DFT code (2 atoms): 6 s on 16 vCPUs (AMD EPYC).", "HSE06 band edges of TlCl over the zone, without and with spin–orbit coupling, each started from r²SCAN, in our DFT code (2 atoms): 19 s on 16 vCPUs (Intel Xeon)."]}